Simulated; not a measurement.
{"property": "local vibrational modes of a defect", "host": "Hf₀.₅Zr₀.₅O₂ in hafnia's polar orthorhombic form, with Hf and Zr in alternate (001) planes", "formula": "HfZrO4", "defect": "N on a site of O paired with Sr on a site of Hf", "symbol": "N_O–Sr_Hf", "charge": "-1", "space_group_of_the_host": "Pc", "series": ["Local modes of N on a site of O paired with another defect, in Hf₀.₅Zr₀.₅O₂ in hafnia's polar orthorhombic form, with Hf and Zr in alternate (001) planes", "Local modes of N_O–Sr_Hf in Hf₀.₅Zr₀.₅O₂ in hafnia's polar orthorhombic form, with Hf and Zr in alternate (001) planes, by charge", "Local modes of N_O–Sr_Hf(-1) across hosts"], "method": "Every value is calculated by DFT, and not measured, in the plane-wave PAW program VASP 6.6.1, and is in the meta-GGA r²SCAN unless it's under another method's name. The cell has 96 sites, on the lattice of r²SCAN in our DFT code, with one mean-value k-point, a cutoff of 500 eV and the PAW files Hf_sv_GW, N_GW_new, O_GW_new, Sr_sv_GW and Zr_sv_GW. Its charge has a uniform background, and its forces no correction for that. Each run began with a rough one in PBEsol, from neutral atoms, whose mismatch in charge can set off a BRMIX warning there. The form and spin that it starts from were the lowest at this charge in HSE06, in a search of many sites, shapes and spins in our DFT code, on an earlier build, in which this charge is stable for some Fermi levels. That leaves out states whose carrier spreads into the host's bands. Such a search misses a lower form in about 4% of cases. r²SCAN relaxed that start, and moved the light atom (N#1) by ±0.02 Å along three axes. The other force constants began as the perfect supercell's in r²SCAN, with guessed springs for new bonds. Those that a local mode needs were then calculated, by further moves along it, until at least 95% of it lay along calculated moves. That analysis is by our own code. To compare methods, the screened hybrid HSE06 and the GGAs PBEsol and RPBE were each set to relax the defect in that cell, and to move it there along the highest of those modes, up to three (only the highest of a degenerate set), allowing for a small change in their shape. All keep that one lattice. Each method's own would change its values. There is no dispersion term, spin–orbit coupling, temperature or zero-point expansion of the lattice.", "lab_check": "For modes of heavier atoms, r²SCAN passed a check against 45 measured lines in semiconductors, with none in an oxide. It found no mode for one. Its harmonic values of the rest were 2.0% off on average and 9% at worst, and its changes between defects in one host were 8% off, with the right sign in 269 of the 270 that were over 3%. HSE06 was about 2% off, and PBEsol and RPBE 3 to 4% too low. Over both H and heavier atoms, 45 isotope shifts were 4.6% off. Most of the measured lines were read in abstracts, reviews and tables, and no mode in a gap of the host's bands was among them.", "known_error": "In 95 defects in oxides, nitrides and other crystals with wide gaps, a cell of about twice this size changed local modes by 0.5% on average and 2.6% at most, but for one that relaxed otherwise. A 2×2×2 k-mesh changed those of about 120 defects by 0.2% on average and 3% at most. Harder PAW files at 950 eV changed 115 defects' modes by 0.5% on average and 7% at most. Moving every atom changed three defects' by at most 0.2%. A mode near a band's edge can count as local in one cell and not in another, and one can be missed if it's weakly localised, above all in a gap, or if it lies mostly on a displaced neighbour. Under 1,000 cm⁻¹ HSE06's values, which come from its forces, are now and then rough. ", "definitions": "A local mode here lies outside the perfect crystal's phonon bands (over 1% above their top, or in a gap and 2.5% clear of them), and has at least 30% of its kinetic energy on the light atoms and their neighbours. The defect's other atoms may have modes of their own, which are given apart, and only where they were calculated and lie over 2% above the bands. The point group is that of the atoms within about 3 Å of the defect, to 0.05 Å. Modes that it makes degenerate are given as one, at their mean, since the cell's shape and its k-points can split them, and can lower the point group too. Wavenumbers are harmonic unless they're called anharmonic, and are for each element's commonest isotope. Whether a mode shows in infrared absorption or Raman scattering isn't calculated. A light atom's force constants and own wavenumbers are with every other atom held, along its three principal axes, and aren't lines of a spectrum. Its quartiles are those of the wavenumbers among which its kinetic energy along that axis is shared once all atoms move. Inside the host's bands these are rough, since they rest mostly on the perfect crystal's force constants, and are no sharp lines. A small v is a vacancy.", "structure_in_r²SCAN": {"shape": "One Sr lies on a 7-fold site of Hf, with 7 O at 2.30 to 2.87 Å and 1 N at 2.52 Å. One N lies 0.71 Å from a 4-fold site of O, with 1 O at 1.53 Å, 2 Zr at 2.11 to 2.36 Å, 1 Hf at 2.12 Å and 1 Sr at 2.52 Å. Those two atoms are 2.52 Å apart.", "point_group": "C1", "atoms_Å": {"N#1": "0.000 0.000 0.000", "O#2": "-0.536 -1.353 0.459", "Zr#3": "1.494 -0.812 1.253", "Hf#4": "-1.162 -0.738 -1.610", "Zr#5": "-1.401 1.553 1.085", "Sr#6": "1.436 1.609 -1.309"}, "largest_force_left_eV/Å": 0.009}, "electrons_in_r²SCAN": {"net_spin_μB": 0, "least_gap_within_one_spin_at_the_k_point_eV": 3.63, "energies_of_other_net_spins_above_it_unrelaxed_eV": {"2 μB": 3.15}}, "top_of_the_host's_phonon_bands_in_r²SCAN": "784 cm⁻¹, from the force constants of a perfect cell of 144 sites. Those lack the long-range field of the longest longitudinal optical waves, which may lie higher, or in a gap. Without that field a gap among the optical bands can also close, and a mode in it then isn't listed.", "local_modes": [{"r²SCAN_wavenumber_cm⁻¹": 807, "degeneracy": 1, "lies": "3% above the host's phonon bands, but so near them that the longest longitudinal optical waves, which the cell lacks, may reach it", "motion": "It mainly stretches O#2–N#1.", "shares_of_its_kinetic_energy": {"N#1": 0.44, "O#2": 0.42}, "moves_for_a_longest_of_1": {"N#1": "0.44 0.88 -0.16", "O#2": "-0.35 -0.78 0.32"}, "changes_of_bonds_with_those_moves": {"N#1–O#2": 1.9, "N#1–Zr#3": 0.13, "N#1–Hf#4": 0.43, "N#1–Zr#5": -0.26, "N#1–Sr#6": -0.92}, "isotopes_in_r²SCAN": [{"change": "¹⁵N in place of ¹⁴N at N#1", "wavenumber_cm⁻¹": 796, "shift_cm⁻¹": -11.1}, {"change": "¹⁸O in place of ¹⁶O at O#2", "no_value": "It then mixes with other modes, or no longer counts as local."}], "by_method_cm⁻¹": {"r²SCAN": 807, "HSE06": 864, "PBEsol": 819, "RPBE": 792}, "methods'_range_as_%_of_their_mean": 8.7}], "light_atoms_in_r²SCAN": [{"atom": "N#1", "neighbours_Å": {"O#2": 1.526, "Zr#3": 2.112, "Hf#4": 2.118, "Zr#5": 2.357, "Sr#6": 2.523}, "principal_axes": [{"axis": "0.67 0.02 0.74", "force_constant_eV/Å²": 25.7, "own_wavenumber_cm⁻¹": 706, "quartiles_cm⁻¹": [640, 740, 780]}, {"axis": "-0.32 -0.89 0.31", "force_constant_eV/Å²": 19.6, "own_wavenumber_cm⁻¹": 617, "quartiles_cm⁻¹": [300, 710, 810]}, {"axis": "-0.67 0.45 0.60", "force_constant_eV/Å²": 9.88, "own_wavenumber_cm⁻¹": 438, "quartiles_cm⁻¹": [360, 430, 480]}]}], "bonds_by_method_Å": {"N#1–O#2": {"r²SCAN": 1.526, "HSE06": 1.502, "PBEsol": 1.508, "RPBE": 1.531}}, "host_crystal": {"primitive_cell_Å": ["0.0000 5.0511 0.0000", "-0.0077 0.0000 5.0781", "5.2654 0.0000 -0.0080"], "supercell_matrices": {"96 sites": [[0, 0, 2], [1, 2, 0], [-2, 0, 1]]}}, "run_times": ["r²SCAN relaxation, force constants and local modes, in VASP, in the small cell (96 atoms): 4,387 s on 16 vCPUs (Intel Xeon).", "HSE06 relaxation and displacements, in VASP, in the small cell (96 atoms): 5,288 s on 32 vCPUs (AMD EPYC).", "PBEsol relaxation and displacements, in VASP, in the small cell (96 atoms): 1,068 s on 16 vCPUs (AMD EPYC).", "RPBE relaxation and displacements, in VASP, in the small cell (96 atoms): 1,109 s on 16 vCPUs (Intel Xeon).", "r²SCAN single point at another spin, in VASP, in the small cell (96 atoms): 542 s on 16 vCPUs (AMD EPYC)."]}